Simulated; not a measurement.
{"material": "P4₂/mnm MoO₂(100) on Pmc2₁ AlInN₂(010) [wurtzite (10-10)]", "family": "metals on semiconductors and insulators", "design": {"substrate": "AlInN2", "film": "MoO2 P4_2/mnm", "fit": 1}, "method": "One abrupt interface between two stoichiometric slabs in vacuum, at 0 K, with the film strained to the substrate. Indices are on the axes of each space group's standard setting. Each crystal was relaxed beforehand in r²SCAN+rVV10 in VASP. The learned potential PET-MAD ranked its faces and endings, and with D3 chose the arrangement, and but for magnetic metals and some other magnets set the film's thinning and inner displacements and each slab's far face, which DFT holds as they are. r²SCAN+rVV10 in our DFT code (PAW, 480 eV, dipole correction) relaxed up to 6 Å on each side of the interface, and the same atoms of each slab alone, for up to three pairs of endings. The values are those of the pair with the highest work of separation less the cost of its two cuts, which is the potential's less what the bare slabs gain in DFT. Band edges are those of the unstrained bulk crystals in HSE06, plus any spin–orbit shift from r²SCAN in VASP, lined up by the atoms' potentials in each slab's middle, and followed to the interface along any field there.", "check_against_measurements": {"summary": "The barriers were compared with published measurements on 249 pairs, whatever face was measured and with a pair's two barriers related by its measured gap, and were 0.45 eV off for electrons and 0.53 for holes (root mean square), with the largest misses on wide gaps. Their differences between two substrates under one metal beat predicting none, though for electrons only narrowly without the gaps of over 5 eV, but those between two metals on one substrate didn't: they were 0.44 eV off against 0.38, though 70% of those measured at 0.2 eV or more had the right sign. The works were compared with those of 62 pairs, mostly from liquid drops on ceramics or glass and then raised by 28% (the median by which the solid metals' calculated surface energies exceed their liquids' measured surface tensions), and were 0.76 J/m² too high on average, most of all on nitrides, SiC and diamond, and their differences were worse than predicting none (1.04 against 0.54 J/m²). The dipole is unchecked. Where two metals' barriers were calculated to differ by 0.65 eV or more, the measured difference was typically a third of that, so a ranking of metals is the calculation's, and may not hold in real contacts. The 25 electron barriers that were calculated at 0.6 eV or less, with 1.5 eV or more for holes, were 0.5 eV too low on average. About a fifth of the library was added after this comparison: most of its magnets, ordered alloys and semimetals, every crystal of over 24 atoms, and those with Pr, Nd or a noble gas. Eleven electron barriers with those metals, seven of them Cr's, were then 0.77 eV off, or 0.43 without Cr on BN, which was 2.2 eV too low. Three more were stopped unfinished.", "properties": {"electron barrier": {"bar": "missed, with an error in a change of substrate of 0.63 eV, against a bar of 0.40 and 1.31 for predicting no change", "least_change_taken_as_resolved": "0.65 eV"}, "hole barrier": {"bar": "missed, with an error in a change of substrate of 0.80 eV, against a bar of 0.40 and 1.71 for predicting no change", "least_change_taken_as_resolved": "0.8 eV"}}, "failed": {"a barrier's change between two metals on one substrate": "an error of 0.44 eV, against a bar of 0.40 and 0.38 for predicting no change", "work of separation": "an error in a change of 1.04 J/m², against a bar of 0.45 and 0.54 for predicting no change"}}, "known_limit": "Against measurements of liquid metals on crystals with a gap, this method's works of separation did worse than predicting no change. They are those of ideal, clean faces, and can be many times the measured ones, above all on diamond, SiC and nitrides.", "warnings": ["Under this face, AlInN₂'s ordered cell has planes with unlike shares of In and Al, where a random alloy's are alike. So its bare levels and the values belong to this ordering and ending, and needn't be the alloy's.", "MoO₂ is taken to have no magnetic order, and so has no spin here, whether or not r²SCAN would give it a moment.", "AlInN₂ is a small ordered cell, which stands for a crystal whose mixed atoms are usually disordered. Its gap and band edges may differ from a random one's by a few tenths of an eV.", "Nothing tests how far the two crystals would react in time, or whether this interface could be grown. Other faces, endings or oxygen contents can give very different values."], "caution": "Some of these results are doubtful; see the notes after them.", "substrate": {"formula": "AlInN2", "space_group": "Pmc2_1", "lattice_lengths_A": [3.288, 5.762, 5.368], "face": "(010)", "cells_in_the_ending": 1, "outer_planes_before_relaxing": "InN, AlN at 1.0 Å, AlN at 2.7 Å", "on_the_relaxed_bare_face": "each element's outermost atom lies at a depth of 0.0 Å for N, 0.1 Å for In and 0.8 Å for Al", "hse06_gap_eV": 2.51, "r2scan_rvv10_gap_without_spin_orbit_coupling_eV": 1.75, "spin_orbit_coupling_included": true, "bare_ionisation_energy_eV": 6.04, "bare_electron_affinity_eV": 3.53}, "film": {"formula": "MoO2", "space_group": "P4_2/mnm", "lattice_lengths_A": [4.912, 4.912, 2.706], "face": "(100)", "cells_in_the_ending": 1, "outer_planes_before_relaxing": "O, Mo at 1.1 Å, O at 2.1 Å, O at 2.5 Å", "on_the_relaxed_bare_face": "each element's outermost atom lies at a depth of 0.0 Å for O and 1.3 Å for Mo", "note": "The lattice lengths are the unstrained crystal's, and the bare levels the strained film's.", "bare_work_function_eV": 6.31}, "fit": "4 cells of MoO₂(100) on 3 of AlInN₂(010), with [001] along [001], in 53.0 Å² and 156 atoms; the film is strained by +0.4% and −0.8% in the plane and −0.1% along its normal", "values": {"electron_barrier_eV": 0.92, "hole_barrier_eV": 1.59, "work_of_separation_J_per_m2": 0.98, "shortest_distance_across_A": 2.07, "interface_dipole_eV": 1.86}, "standard_errors": {}, "definitions": {"electron_barrier_eV": "The substrate's conduction edge less the Fermi level.", "hole_barrier_eV": "The Fermi level less the substrate's valence edge.", "work_of_separation_J_per_m2": "The energy to part the interface into two relaxed slabs, with the film still strained.", "shortest_distance_across_A": "The shortest distance between an atom of the substrate and one of the film.", "interface_dipole_eV": "How far joining raises the film's levels against the substrate's, from where a common vacuum level puts them."}, "search": ["the learned potential PET-MAD, with D3's dispersion, relaxed 32 placings, and has a work of separation of 0.65 J/m² for this one", "AlInN₂ ends, before relaxing and in one cell of its face, in InN, AlN at 1.0 Å, AlN at 2.7 Å", "MoO₂ ends, before relaxing and in one cell of its face, in O, Mo at 1.1 Å, O at 2.1 Å, O at 2.5 Å", "AlInN₂'s indices are on its ordered cell's axes, and its (010) is the (10-10) face of its parent wurtzite"], "other_endings": [], "bonding": "shortest distance across 2.07 Å (Mo–N, the film's atom first); contacts within 1.17 times their covalent radii and 0.7 Å of both atoms' shortest: Mo–N 3.8 per nm² at 2.07–2.15 Å, O–In 7.6 per nm² at 2.20–2.40 Å", "structure": {"cell_A": [[0.0, 5.368, 0.0], [-9.864, 0.0, 0.0], [0.0, 0.0, 48.0]], "symbols": "In N Al N N Al N In In N Al N N Al N In In N Al N N Al N In In N Al N N Al N In In N Al N N Al N In In N Al N N Al N In In N Al N N Al N In In N Al N N Al N In In N Al N N Al N In In N Al N N Al N In In N Al N N Al N In In N Al N N Al N In O Mo O O Mo O O Mo O O Mo O O Mo O O Mo O O Mo O O Mo O O Mo O O Mo O O Mo O O Mo O O Mo O O Mo O O Mo O O Mo O O Mo O O Mo O O Mo O O Mo O", "substrate_atoms": 96, "positions_from_the_learned_potential_A": [[-6.58, 5.17, 6.89], [-6.58, 3.13, 6.73], [-4.93, 2.66, 7.51], [-4.93, 0.78, 7.75], [-4.93, 3.48, 9.28], [-4.93, 5.35, 9.49], [-6.58, 0.51, 10.31], [-6.58, 2.69, 10.37], [-6.58, 5.36, 12.4], [-6.58, 3.18, 12.48], [-4.93, 2.67, 13.34], [-4.93, 0.8, 13.5], [-4.93, 3.48, 15.04], [-4.93, 5.36, 15.19], [-6.58, 0.5, 16.06], [-6.58, 2.68, 16.14], [-6.58, 5.36, 18.16], [-6.58, 3.18, 18.24], [-4.93, 2.67, 19.11], [-4.93, 0.8, 19.26], [-4.93, 3.48, 20.8], [-4.93, 5.36, 20.95], [-6.58, 0.5, 21.82], [-6.58, 2.68, 21.9], [-6.62, 0.01, 23.92], [-6.59, 3.19, 24.0], [-4.91, 2.67, 24.8], [-4.98, 0.8, 24.96], [-4.86, 3.53, 26.47], [-4.89, 0.03, 26.69], [-6.54, 0.56, 27.65], [-6.53, 2.77, 27.46], [-3.29, 5.17, 6.89], [-3.29, 3.13, 6.73], [-1.64, 2.66, 7.51], [-1.65, 0.78, 7.75], [-1.65, 3.48, 9.28], [-1.64, 5.35, 9.49], [-3.29, 0.51, 10.31], [-3.29, 2.69, 10.37], [-3.29, 5.36, 12.4], [-3.29, 3.18, 12.48], [-1.64, 2.67, 13.34], [-1.64, 0.8, 13.5], [-1.64, 3.48, 15.04], [-1.64, 5.36, 15.19], [-3.29, 0.5, 16.06], [-3.29, 2.68, 16.14], [-3.29, 5.36, 18.16], [-3.29, 3.18, 18.24], [-1.64, 2.67, 19.11], [-1.64, 0.8, 19.26], [-1.64, 3.48, 20.8], [-1.64, 5.36, 20.95], [-3.29, 0.5, 21.82], [-3.29, 2.68, 21.9], [-3.28, 0.02, 23.94], [-3.27, 3.2, 23.97], [-1.64, 2.68, 24.81], [-1.59, 0.8, 25.04], [-1.6, 3.51, 26.49], [-1.72, 5.35, 26.76], [-3.33, 0.63, 27.39], [-3.23, 2.69, 27.59], [-0.0, 5.17, 6.89], [-0.0, 3.13, 6.73], [-8.22, 2.66, 7.51], [-8.22, 0.78, 7.75], [-8.22, 3.48, 9.28], [-8.22, 5.35, 9.49], [-0.0, 0.51, 10.31], [-0.0, 2.69, 10.37], [0.0, 5.36, 12.4], [0.0, 3.18, 12.48], [-8.22, 2.67, 13.34], [-8.22, 0.8, 13.5], [-8.22, 3.48, 15.04], [-8.22, 5.36, 15.19], [0.0, 0.5, 16.06], [0.0, 2.68, 16.14], [0.0, 5.36, 18.16], [0.0, 3.18, 18.24], [-8.22, 2.67, 19.11], [-8.22, 0.8, 19.26], [-8.22, 3.48, 20.8], [-8.22, 5.36, 20.95], [0.0, 0.5, 21.82], [0.0, 2.68, 21.9], [-9.85, 5.37, 23.92], [-9.85, 3.19, 23.98], [-8.22, 2.68, 24.83], [-8.25, 0.81, 25.13], [-8.24, 3.51, 26.54], [-8.22, 5.35, 26.84], [-9.83, 0.36, 27.86], [-0.01, 2.52, 27.44], [-5.7, 1.74, 41.27], [-5.85, 0.39, 39.92], [-2.08, 1.74, 39.05], [-4.47, 0.39, 38.69], [-3.42, 1.73, 37.51], [-2.34, 0.39, 36.48], [-4.81, 1.73, 36.2], [-5.87, 0.39, 35.09], [-2.03, 1.71, 34.04], [-4.51, 0.45, 33.75], [-3.37, 1.61, 32.66], [-2.23, 0.4, 31.59], [-4.73, 1.56, 30.99], [-6.22, 0.69, 29.69], [-1.53, 2.01, 29.09], [-0.76, 1.74, 41.27], [-0.92, 0.39, 39.92], [-7.01, 1.74, 39.05], [-9.4, 0.39, 38.69], [-8.35, 1.73, 37.51], [-7.27, 0.39, 36.48], [-9.74, 1.73, 36.2], [-0.94, 0.39, 35.09], [-6.97, 1.7, 34.02], [-9.48, 0.39, 33.68], [-8.36, 1.59, 32.61], [-7.26, 0.4, 31.37], [-9.73, 1.67, 31.0], [-0.73, 0.23, 29.83], [-7.4, 2.27, 29.4], [-5.7, 4.42, 41.27], [-5.85, 3.08, 39.92], [-2.08, 4.42, 39.05], [-4.47, 3.08, 38.69], [-3.42, 4.42, 37.51], [-2.34, 3.07, 36.48], [-4.81, 4.42, 36.2], [-5.87, 3.08, 35.09], [-2.03, 4.41, 34.07], [-4.41, 3.05, 33.71], [-3.4, 4.59, 32.66], [-2.32, 3.14, 31.77], [-4.73, 4.24, 31.46], [-5.9, 2.99, 30.52], [-2.16, 4.38, 29.29], [-0.76, 4.42, 41.27], [-0.92, 3.08, 39.92], [-7.01, 4.42, 39.05], [-9.4, 3.08, 38.69], [-8.35, 4.42, 37.51], [-7.27, 3.07, 36.48], [-9.74, 4.42, 36.2], [-0.94, 3.08, 35.09], [-6.94, 4.45, 34.03], [-9.38, 3.08, 33.6], [-8.29, 4.56, 32.65], [-7.25, 3.08, 31.8], [-9.5, 4.43, 31.04], [-1.06, 3.25, 30.45], [-5.53, 4.13, 29.12]], "relaxed_positions_A": [[-6.58, 5.17, 6.89], [-6.58, 3.13, 6.73], [-4.93, 2.66, 7.51], [-4.93, 0.78, 7.75], [-4.93, 3.48, 9.28], [-4.93, 5.35, 9.49], [-6.58, 0.51, 10.31], [-6.58, 2.69, 10.37], [-6.58, 5.36, 12.4], [-6.58, 3.18, 12.48], [-4.93, 2.67, 13.34], [-4.93, 0.8, 13.5], [-4.93, 3.48, 15.04], [-4.93, 5.36, 15.19], [-6.58, 0.5, 16.06], [-6.58, 2.68, 16.14], [-6.58, 5.36, 18.16], [-6.58, 3.18, 18.24], [-4.93, 2.67, 19.11], [-4.93, 0.8, 19.26], [-4.93, 3.48, 20.8], [-4.93, 5.36, 20.95], [-6.58, 0.5, 21.82], [-6.58, 2.68, 21.9], [-6.62, 0.01, 23.94], [-6.59, 3.2, 24.0], [-4.91, 2.69, 24.81], [-4.97, 0.82, 24.96], [-4.87, 3.54, 26.47], [-4.89, 0.04, 26.7], [-6.53, 0.57, 27.65], [-6.54, 2.77, 27.48], [-3.29, 5.17, 6.89], [-3.29, 3.13, 6.73], [-1.64, 2.66, 7.51], [-1.65, 0.78, 7.75], [-1.65, 3.48, 9.28], [-1.64, 5.35, 9.49], [-3.29, 0.51, 10.31], [-3.29, 2.69, 10.37], [-3.29, 5.36, 12.4], [-3.29, 3.18, 12.48], [-1.64, 2.67, 13.34], [-1.64, 0.8, 13.5], [-1.64, 3.48, 15.04], [-1.64, 5.36, 15.19], [-3.29, 0.5, 16.06], [-3.29, 2.68, 16.14], [-3.29, 5.36, 18.16], [-3.29, 3.18, 18.24], [-1.64, 2.67, 19.11], [-1.64, 0.8, 19.26], [-1.64, 3.48, 20.8], [-1.64, 5.36, 20.95], [-3.29, 0.5, 21.82], [-3.29, 2.68, 21.9], [-3.28, 0.03, 23.95], [-3.27, 3.21, 23.97], [-1.65, 2.7, 24.84], [-1.6, 0.82, 25.04], [-1.62, 3.53, 26.51], [-1.71, 5.38, 26.78], [-3.34, 0.65, 27.43], [-3.25, 2.72, 27.63], [-0.0, 5.17, 6.89], [-0.0, 3.13, 6.73], [-8.22, 2.66, 7.51], [-8.22, 0.78, 7.75], [-8.22, 3.48, 9.28], [-8.22, 5.35, 9.49], [-0.0, 0.51, 10.31], [-0.0, 2.69, 10.37], [0.0, 5.36, 12.4], [0.0, 3.18, 12.48], [-8.22, 2.67, 13.34], [-8.22, 0.8, 13.5], [-8.22, 3.48, 15.04], [-8.22, 5.36, 15.19], [0.0, 0.5, 16.06], [0.0, 2.68, 16.14], [0.0, 5.36, 18.16], [0.0, 3.18, 18.24], [-8.22, 2.67, 19.11], [-8.22, 0.8, 19.26], [-8.22, 3.48, 20.8], [-8.22, 5.36, 20.95], [0.0, 0.5, 21.82], [0.0, 2.68, 21.9], [-9.85, 5.38, 23.94], [-9.86, 3.2, 23.99], [-8.23, 2.69, 24.84], [-8.24, 0.83, 25.12], [-8.25, 3.53, 26.54], [-8.22, 5.38, 26.84], [-9.84, 0.39, 27.84], [-0.01, 2.58, 27.5], [-5.7, 1.69, 41.27], [-5.85, 0.35, 39.92], [-2.08, 1.69, 39.05], [-4.47, 0.35, 38.69], [-3.42, 1.69, 37.51], [-2.34, 0.35, 36.49], [-4.81, 1.69, 36.2], [-5.87, 0.35, 35.09], [-2.03, 1.67, 34.07], [-4.52, 0.39, 33.75], [-3.39, 1.56, 32.64], [-2.19, 0.35, 31.64], [-4.67, 1.5, 30.97], [-6.18, 0.66, 29.69], [-1.54, 1.97, 29.14], [-0.77, 1.69, 41.27], [-0.92, 0.35, 39.92], [-7.02, 1.69, 39.05], [-9.4, 0.35, 38.69], [-8.36, 1.69, 37.51], [-7.27, 0.35, 36.49], [-9.74, 1.69, 36.2], [-0.94, 0.35, 35.09], [-6.98, 1.66, 34.04], [-9.48, 0.34, 33.69], [-8.35, 1.54, 32.6], [-7.21, 0.36, 31.4], [-9.73, 1.61, 31.03], [-0.73, 0.16, 29.83], [-7.38, 2.21, 29.43], [-5.7, 4.37, 41.27], [-5.85, 3.03, 39.92], [-2.08, 4.38, 39.05], [-4.47, 3.03, 38.69], [-3.42, 4.37, 37.51], [-2.34, 3.03, 36.49], [-4.81, 4.37, 36.2], [-5.87, 3.03, 35.09], [-2.04, 4.36, 34.1], [-4.43, 2.99, 33.71], [-3.39, 4.55, 32.67], [-2.29, 3.09, 31.79], [-4.69, 4.19, 31.46], [-5.87, 2.93, 30.54], [-2.2, 4.41, 29.38], [-0.77, 4.37, 41.27], [-0.92, 3.03, 39.92], [-7.02, 4.38, 39.05], [-9.4, 3.03, 38.69], [-8.36, 4.37, 37.51], [-7.27, 3.03, 36.49], [-9.74, 4.37, 36.2], [-0.94, 3.03, 35.09], [-6.95, 4.4, 34.05], [-9.39, 3.03, 33.6], [-8.3, 4.53, 32.63], [-7.24, 3.03, 31.81], [-9.47, 4.37, 31.06], [-1.04, 3.19, 30.47], [-5.52, 4.06, 29.14]], "largest_force_eV_per_A": 0.07}, "notes_on_the_results": {"warnings": ["The joined cell has rearranged, moving an atom of O in MoO₂ by 1.4 Å, and another search could end elsewhere."]}, "run_times": ["structure search with the learned potential PET-MAD and D3 (156 atoms): 343 s on 16 vCPUs (AMD EPYC).", "r²SCAN+rVV10 potentials and edges of a bulk crystal in our DFT code (8 atoms): 5 s on 16 vCPUs (AMD EPYC).", "HSE06 band edges of a bulk crystal in our DFT code (8 atoms): 9 s on 16 vCPUs (AMD EPYC).", "r²SCAN+rVV10 relaxation of a slab in our DFT code, 3 runs (60 to 156 atoms): 131 to 1,355 s each on 16 vCPUs (Intel Xeon).", "r²SCAN+rVV10 single point of a slab in our DFT code, 3 runs (60 to 156 atoms): 56 to 356 s each on 16 vCPUs (Intel Xeon)."]}